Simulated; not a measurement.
{"title": "Ordered monolayers of R–COOH (R = octadecyl) on bare ZrN(100)", "method": "Plane-wave PAW DFT in VASP 6.6.1, at 0 K with no vibrations. rev-vdW-DF2 relaxed the structures, and r²SCAN+rVV10, optB88-vdW and BEEF-vdW are single points on those. The three vdW-DFs use VASP's recommended PAW datasets at 500 eV, and r²SCAN+rVV10 harder ones at 600 eV. The single points have real-space projectors, a dipole correction and on a metal a finer mesh of k-points than the relaxations. Smearing is Gaussian, of 0.15 eV on a metal and otherwise 0.03, and energies are extrapolated to none. At each density, rigid molecules with extended chains were packed from random starts, the learned potential PET-MAD-S with D3 relaxed and varied the best of those, and DFT relaxed the lowest few. The free molecule is the lowest of up to four conformers, with its chain extended.", "known_errors": "This kind of calculation missed our marks against measured monolayers, each of which was compared at its measured density, or else at the one with the lowest energy per molecule. For 33 layers the change of work function was off by 0.5 to 0.6 eV (69 to 87%, by the functional), mostly too negative, which is about as poor as guessing one value. Only 8 of those were measured from a clean face, and there rev-vdW-DF2 was off by 0.4 eV (56%). The tilts of 22 were off by 23° (109%), mostly too large. The thicknesses of 13 were off by 18%, and the densities of 18 by 19%, both mostly too small. The energies are unchecked. A second, harder search of 55 random layers found a packing over 0.1 eV lower for 3 of them, by up to 0.3 eV (16%). It moved their changes of work function, which depend strongly on the packing, by about 0.14 eV (12%) on average, and by up to 1.6 eV. Finer k-points moved 16 layers' energies by at most 0.02 eV (0.3% on average). The layer is a perfect crystal with at most three molecules in its cell, on a flat face. So small a cell can space the heads unevenly, which overstates a layer's crowding. A real layer has disordered chains, domains and pinholes, and may rebuild the face, as thiolates do on Cu, Ag and Au by binding adatoms. The search started from the stated form of the head, with acidic protons free to move, so another form may be lower. No barrier to forming the layer, or to its falling apart, was calculated. The energies leave out the entropy that a gas loses on binding, and any solvent, so they don't by themselves say which density forms. ", "face": {"name": "bare ZrN(100)", "made": "The slab was cut from the bulk crystal, with 4 atomic layers. The lowest 2 are held at the bulk's places. It keeps the lattice constants of r²SCAN+rVV10, and was relaxed again in each layer's own cell.", "known_error": "This slab is thin: with four more planes, one layer's change of work function went from 0.13 to 0.28 eV, and the energy moved by at most 0.05 eV (4%)."}, "molecule": {"formula": "C₁₉H₃₈O₂", "smiles": "OC(=O)CCCCCCCCCCCCCCCCCC", "R": "octadecyl"}, "equation": "R–COOH → RCOO* + ½ H₂", "notation": "* marks what is on the face, and a negative energy is downhill from the clean face and the gas. A tilt is from the face's normal, and the thickness runs from the clean face's highest atom to each molecule's highest, both other than H, and is averaged over the cell's molecules. The change of work function is that of the vacuum level over the face, against that under the slab.", "layers": [{"molecules_per_nm²": 4.77, "area_per_molecule_Å²": 21.0, "molecules_in_the_cell": 1, "k_points": "9×9", "energy_of_the_equation_per_molecule_eV": {"rev-vdW-DF2": -4.32, "r²SCAN+rVV10": -4.56, "optB88-vdW": -5.13, "BEEF-vdW": -3.96}, "energy_per_area_in_rev-vdW-DF2_eV_per_nm²": -20.6, "change_of_work_function_eV": {"rev-vdW-DF2": 0.17, "r²SCAN+rVV10": 0.27, "optB88-vdW": 0.23, "BEEF-vdW": 0.27}, "work_function_of_the_clean_slab_eV": {"rev-vdW-DF2": 2.73, "r²SCAN+rVV10": 2.29, "optB88-vdW": 2.71, "BEEF-vdW": 2.71}, "tilt_of_each_tail_degrees": [29], "thickness_Å": 22.8, "gauche_bonds_within_the_cell's_tails": 0, "each_molecule's_bonds_to_the_face_Å": ["O–Zr 2.19, O–Zr 2.21"], "packings_relaxed_with_the_potential": 63, "DFT's_other_packings_above_it_eV_per_molecule": [0.0, 0.03]}, {"molecules_per_nm²": 3.82, "area_per_molecule_Å²": 26.2, "molecules_in_the_cell": 2, "k_points": "6×6", "energy_of_the_equation_per_molecule_eV": {"rev-vdW-DF2": -4.39, "r²SCAN+rVV10": -4.64, "optB88-vdW": -5.19, "BEEF-vdW": -4.08}, "energy_per_area_in_rev-vdW-DF2_eV_per_nm²": -16.8, "change_of_work_function_eV": {"rev-vdW-DF2": 0.14, "r²SCAN+rVV10": 0.25, "optB88-vdW": 0.2, "BEEF-vdW": 0.25}, "work_function_of_the_clean_slab_eV": {"rev-vdW-DF2": 2.72, "r²SCAN+rVV10": 2.28, "optB88-vdW": 2.7, "BEEF-vdW": 2.7}, "tilt_of_each_tail_degrees": [47, 47], "thickness_Å": 18.6, "gauche_bonds_within_the_cell's_tails": 0, "each_molecule's_bonds_to_the_face_Å": ["O–Zr 2.18, O–Zr 2.25", "O–Zr 2.20, O–Zr 2.22"], "packings_relaxed_with_the_potential": 80, "DFT's_other_packings_above_it_eV_per_molecule": [0.05, 0.06]}, {"molecules_per_nm²": 3.18, "area_per_molecule_Å²": 31.4, "molecules_in_the_cell": 1, "k_points": "6×10", "energy_of_the_equation_per_molecule_eV": {"rev-vdW-DF2": -4.26, "r²SCAN+rVV10": -4.56, "optB88-vdW": -5.06, "BEEF-vdW": -3.79}, "energy_per_area_in_rev-vdW-DF2_eV_per_nm²": -13.6, "change_of_work_function_eV": {"rev-vdW-DF2": 0.16, "r²SCAN+rVV10": 0.26, "optB88-vdW": 0.22, "BEEF-vdW": 0.25}, "work_function_of_the_clean_slab_eV": {"rev-vdW-DF2": 2.73, "r²SCAN+rVV10": 2.28, "optB88-vdW": 2.7, "BEEF-vdW": 2.71}, "tilt_of_each_tail_degrees": [58], "thickness_Å": 15.7, "gauche_bonds_within_the_cell's_tails": 0, "each_molecule's_bonds_to_the_face_Å": ["O–Zr 2.21, O–Zr 2.22"], "packings_relaxed_with_the_potential": 80, "DFT's_other_packings_above_it_eV_per_molecule": [0.01, 0.02]}], "between_the_densities": {"molecules_per_nm²_with_the_lowest_energy_per_molecule": {"rev-vdW-DF2": 3.82, "r²SCAN+rVV10": 3.82, "optB88-vdW": 3.82, "BEEF-vdW": 3.82}, "one_density_is_within_0.05_eV_of_the_lowest_in_every_method": true, "energy_of_each_added_molecule_eV": {"from 3.18 to 3.82 per nm²": {"rev-vdW-DF2": -5.0, "r²SCAN+rVV10": -5.0, "optB88-vdW": -5.8, "BEEF-vdW": -5.5}, "from 3.82 to 4.77 per nm²": {"rev-vdW-DF2": -4.0, "r²SCAN+rVV10": -4.3, "optB88-vdW": -4.9, "BEEF-vdW": -3.5}}, "note": "An added molecule's energy is a small difference between two layers, which magnifies their errors several times."}, "structure_of_one_layer": {"molecules_per_nm²": 4.77, "cell_Å": [[4.488, 0.898, 0.0], [-0.898, 4.488, 0.0], [0.0, 0.0, 54.0]], "atoms_Å": ["Zr -0.45 2.24 1.00 held", "N 1.80 2.69 1.00 held", "Zr 1.80 2.69 3.29 held", "N -0.45 2.24 3.29 held", "Zr -0.45 2.24 5.57", "N 1.80 2.70 5.65", "Zr 1.80 2.69 7.92", "N 2.22 0.47 7.84", "Zr 2.24 0.45 1.00 held", "N 0.00 0.00 1.00 held", "Zr 0.00 0.00 3.29 held", "N 2.24 0.45 3.29 held", "Zr 2.24 0.45 5.58", "N -0.00 -0.00 5.65", "Zr 0.00 -0.00 7.92", "N -0.42 2.23 7.83", "O 1.98 3.16 10.05", "C 2.40 4.23 10.61", "O 3.23 5.05 10.07", "C 1.78 4.59 11.93", "C 2.54 5.57 12.82", "C 1.74 5.91 14.08", "C 2.44 6.85 15.05", "C 1.59 7.16 16.28", "C 2.26 8.09 17.29", "C 1.37 8.39 18.50", "C 2.03 9.31 19.53", "C 1.12 9.60 20.73", "C 1.76 10.52 21.78", "C 0.85 10.80 22.97", "C 1.49 11.71 24.02", "C 0.57 11.99 25.21", "C 1.21 12.89 26.27", "C 0.29 13.17 27.46", "C 0.93 14.07 28.53", "C 0.01 14.34 29.72", "C 0.65 15.22 30.79", "H 1.54 3.66 12.47", "H 0.80 5.03 11.65", "H 2.77 6.48 12.25", "H 3.52 5.13 13.11", "H 1.48 4.97 14.61", "H 0.77 6.35 13.77", "H 3.40 6.39 15.37", "H 2.71 7.79 14.53", "H 1.31 6.21 16.78", "H 0.63 7.61 15.95", "H 2.54 9.04 16.79", "H 3.21 7.64 17.63", "H 0.43 8.85 18.15", "H 1.09 7.44 18.99", "H 2.97 8.85 19.89", "H 2.32 10.26 19.05", "H 0.18 10.05 20.38", "H 0.84 8.64 21.21", "H 2.05 11.47 21.30", "H 2.71 10.06 22.13", "H -0.09 11.26 22.61", "H 0.56 9.84 23.44", "H 1.78 12.67 23.55", "H 2.43 11.25 24.38", "H -0.37 12.46 24.85", "H 0.28 11.03 25.68", "H 1.51 13.85 25.80", "H 2.15 12.43 26.63", "H -0.65 13.64 27.10", "H -0.01 12.21 27.92", "H 1.86 13.60 28.88", "H 1.23 15.03 28.07", "H -0.93 14.81 29.36", "H -0.30 13.37 30.17", "H -0.04 15.42 31.62", "H 0.96 16.19 30.37", "H 1.55 14.74 31.21"]}, "run_times": ["rev-vdW-DF2 relaxation of a molecule in VASP, with the learned potential PET-MAD-S choosing the steps, 2 runs (59 atoms): 527 to 528 s each on 32 vCPUs (AMD EPYC).", "single points of a molecule in VASP, in rev-vdW-DF2, optB88-vdW, BEEF-vdW (59 atoms): 360 s on 32 vCPUs (Intel Xeon).", "single points of a molecule in VASP, in r²SCAN+rVV10 (59 atoms): 431 s on 32 vCPUs (AMD EPYC).", "rev-vdW-DF2 relaxation of a molecule in VASP, with the learned potential PET-MAD-S choosing the steps (2 atoms): 160 s on 8 vCPUs (AMD EPYC).", "single points of a molecule in VASP, in rev-vdW-DF2, optB88-vdW, BEEF-vdW (2 atoms): 206 s on 8 vCPUs (AMD EPYC).", "single points of a molecule in VASP, in r²SCAN+rVV10 (2 atoms): 183 s on 8 vCPUs (AMD EPYC).", "search over packings with the learned potential PET-MAD-S and D3, 2 runs (74 to 82 atoms): 336 to 409 s each on 16 vCPUs (AMD EPYC).", "rev-vdW-DF2 relaxation in VASP, with the learned potential PET-MAD-S choosing the steps, 9 runs (74 to 156 atoms): 1,329 to 6,198 s each on 32 vCPUs (AMD EPYC, Intel Xeon).", "rev-vdW-DF2 relaxation in VASP, with the learned potential PET-MAD-S choosing the steps, 7 runs (16 to 40 atoms): 804 to 1,970 s each on 16 vCPUs (AMD EPYC, Intel Xeon).", "single points in VASP, in rev-vdW-DF2, optB88-vdW, BEEF-vdW, 4 runs (74 to 156 atoms): 1,988 to 6,629 s each on 32 vCPUs (AMD EPYC, Intel Xeon).", "single points in VASP, in r²SCAN+rVV10, 6 runs (16 to 156 atoms): 1,568 to 9,361 s each on 32 vCPUs (AMD EPYC, Intel Xeon).", "single points in VASP, in rev-vdW-DF2, with spin, 3 runs (74 to 156 atoms): 1,008 to 2,252 s each on 32 vCPUs (AMD EPYC, Intel Xeon).", "single points in VASP, in rev-vdW-DF2, optB88-vdW, BEEF-vdW, 4 runs (16 to 40 atoms): 1,230 to 3,667 s each on 16 vCPUs (AMD EPYC, Intel Xeon).", "search over packings with the learned potential PET-MAD-S and D3 (156 atoms): 666 s on 32 vCPUs (Intel Xeon)."]}